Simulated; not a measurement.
{"formula": "Rb5CmO4", "space_group": "Pmmn", "property": "orbital make-up of the electronic states", "method": {"name": "r²SCAN+rVV10, with Löwdin's projections of the states", "program": "our DFT code", "known_error": "In our tests on 61 crystals, our DFT code and VASP agreed within 0.05 eV on a centre and 1 point on a share nine times in ten, but another choice of orbitals often changes a share by 10 to 60% of itself, and typically moves a centre by 0.1 eV, or by 0.3 for an early metal's d and 0.7 for a metal's p."}, "notes": ["Our DFT code projects the states on free atoms' orbitals, made orthogonal by Löwdin's method, and our own script averages over energy, so counts and shares are approximate.", "A shell's centre is the mean energy of the middle 80% of its filled states, over all its element's atoms, and its marks are the means around their 10% and 90% points. Its count includes its share of the bonds, so a formally empty shell has one too.", "What a shell has below the lowest energy that is counted, as in the 2s bands of N, O and F, is left out, so its count can be short.", "Energies are from the valence-band top, and states are counted down to −12 eV, or −17 for Rb 4p. A shell may have gaps between its marks, so its centre is a mean and needn't be a level. Weight in a distant band can pull a mark far out, and the centre too.", "In reality the 5f states of Cm are much changed by spin–orbit coupling and by correlation, which are left out, so their figures are only a rough guide.", "The shares of the highest filled and the lowest empty state are means over any states that are degenerate with them. Those within 0.3 eV can differ, since a flatter band nearby can outweigh that state.", "The d shell of Cm is wide enough to take in part of the neighbours' states, so its weight in the filled states can be too high.", "These states are calculated without spin–orbit coupling, which would split Rb 4p.", "The remaining notes are on the crystal's structure and ground state.", "Nearly all the compounds of Cm from which the hull is built are copies of like elements' compounds, so a missing competing phase is likelier than usual.", "The gap in r²SCAN+rVV10 is typically 20 to 30% too narrow, by our tests.", "With spin–orbit coupling a gap in r²SCAN+rVV10 is usually too narrow, so it needn't be nearer the real one than the gap without.", "r²SCAN+rVV10 can choose the wrong magnetic order, or give one to a crystal that really has none."], "caution": "Some of these results are doubtful; see the notes after them.", "structure": {"origin_choice": 2, "cell": {"a": 8.479, "b": 8.99, "c": 6.56}, "sites": [["Rb", "2a", 0.25, 0.25, 0.1692], ["Rb", "8g", 0.0145, 0.5614, 0.2598], ["Cm", "2b", 0.25, 0.75, 0.7858], ["O", "4e", 0.25, 0.5413, 0.967], ["O", "4f", 0.5292, 0.25, 0.3922]], "relaxed_in": "r²SCAN+rVV10", "starting_structure": "a guess, made by putting other elements into another crystal's structure, with its cell estimated from like compounds, by learned potentials and a fit to DFT's volumes"}, "values": {"filled_shells": {"Rb 4p": {"electrons_per_atom": 5.9, "centre_eV": -11.3, "lower_mark_eV": -11.9, "upper_mark_eV": -10.8}, "Cm 6d": {"electrons_per_atom": 1.6, "centre_eV": -1.87, "lower_mark_eV": -4.0, "upper_mark_eV": -1.0}, "Cm 5f": {"electrons_per_atom": 7.1, "centre_eV": -0.84, "lower_mark_eV": -2.1, "upper_mark_eV": -0.1}, "O 2p": {"electrons_per_atom": 5.1, "centre_eV": -1.54, "lower_mark_eV": -2.2, "upper_mark_eV": -0.6}}, "shares_within_0.3_eV_of_the_valence_band_top_percent": {"Cm 5f": 55, "O 2p": 41, "the rest": 3}, "shares_within_0.3_eV_of_the_conduction_band_bottom_percent": {"Cm 5f": 4, "O 2p": 3, "Cm 6d": 1, "the rest": 92}, "shares_of_the_highest_filled_state_percent": {"Cm 5f": 51, "O 2p": 46, "the rest": 3}, "shares_of_the_lowest_empty_state_percent": {"Cm 5f": 4, "Cm 6d": 1, "O 2p": 1, "the rest": 94}}, "ground_state": {"method": "r²SCAN+rVV10", "program": "our DFT code", "energy_above_hull_meV_per_atom": 0, "magnetic_order": "antiferromagnetic", "kind_of_order_is_decided_in_this_method": false}, "notes_on_the_results": {"notes": ["The highest energy at which Rb 4p holds most of the states is −10.64 eV, and the next band begins 8.00 eV above that.", "The rest of the states lies in shells that aren't named, such as most elements' outer s, or in no orbital, as between the atoms. At the conduction-band bottom it is so large that the named shells are a poor description. Most metals' empty p shells aren't projected on, so their neighbours' counts and shares take in part of that weight.", "The remaining notes are on the crystal's structure and ground state.", "The magnetic order is undecided, since the lowest states are too close to rank with confidence."]}, "run_times": {"this_property": ["Our DFT code, r²SCAN+rVV10 single point with density of states (20 atoms, 36 k-points, 441-point k-mesh for the density of states, spin-polarised): 6.0 min on 16 vCPUs (Intel Xeon)."]}}